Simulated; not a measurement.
{"series": "Guests on Sb's site in BiSbTe3 (P2/m)", "what_changes": "the guest", "about": "These values are gathered from the members' own records, and the series may have further members that aren't given here. A pair of members is compared in the methods that have both. The methods disagree on it if two put it in opposite orders, each by more than any stated margin, and it's otherwise too close to tell if one is within that margin. Signs are counted likewise. A percentage is null where the mean size is within the margin. Agreement between methods doesn't show that they're right.", "quantities": [{"quantity": "the donor level, at which it stops being positive, in eV below the conduction-band bottom", "methods_and_checks": ["Each member is one guest atom in a supercell at one k-point, corrected for the cell's size, and usually by a larger cell in r²SCAN, which in narrow gaps has four. With VASP its structures were searched for in PBEsol and relaxed in r²SCAN, with rVV10 where that is named. The hybrids HSE06 and DD-RSH-CAM, in our DFT code, start mainly from those and from each other's, and r²SCAN's levels are set against HSE06's band edges, so the three aren't independent. Spin–orbit coupling is left out. Where an element has several sites, members may be on different ones. A value that isn't settled is left out, and the members' own records have further doubts. On 104 measured levels r²SCAN was 14% of the gap off on average, which passed our mark. It missed on 3d metals on a site and in Ge. On 105 measured levels HSE06 was 13% of the gap off on average, which passed our mark. It missed on 3d metals on a site, on interstitials and in Ge. On 98 measured levels DD-RSH-CAM was 16% of the gap off on average, which passed our mark. It missed on 3d metals on a site, on interstitials, in Ge, on single acceptors, on interstitial hydrogen and on 3d metals. The tests of the method as it's run here weren't blind: the calculation, and our rules for which values count, were refined after results on those cases had been seen, though nothing was fitted to them. In earlier blind tests against measurement, all three passed our mark on hydrogen and missed it on single donors, and r²SCAN passed it on 3d metals and missed it on single acceptors. A level in the gap is never negative, so the tally of signs says nothing here."], "members": [{"member": "Li", "note": "None is counted, though there may be one, in each method."}, {"member": "Be", "note": "None was found in each method."}, {"member": "B", "note": "None is counted, though there may be one, in each method."}, {"member": "C", "r²SCAN+rVV10": 0.35, "HSE06": 0.33, "DD-RSH-CAM": 0.3}, {"member": "Mg", "note": "None was found in each method."}, {"member": "Al", "note": "None is counted, though there may be one, in each method."}, {"member": "Si", "note": "It is (+1/−1) in each method.", "r²SCAN+rVV10": 0.5, "HSE06": 0.45, "DD-RSH-CAM": 0.46}, {"member": "P", "note": "None was found in HSE06 and DD-RSH-CAM. None is counted, though there may be one, in r²SCAN+rVV10."}, {"member": "Ca", "note": "None was found in each method."}, {"member": "Sc", "note": "None was found in each method."}, {"member": "Ti", "note": "None was found in DD-RSH-CAM.", "r²SCAN+rVV10": 0.24, "HSE06": 0.57}, {"member": "V", "note": "None was found in r²SCAN+rVV10. None is counted, though there may be one, in HSE06 and DD-RSH-CAM."}, {"member": "Cr", "note": "None was found in r²SCAN+rVV10 and HSE06. None is counted, though there may be one, in DD-RSH-CAM."}, {"member": "Mn", "note": "None is counted, though there may be one, in each method."}, {"member": "Fe", "note": "None was found in r²SCAN+rVV10. None is counted, though there may be one, in HSE06 and DD-RSH-CAM."}, {"member": "Co", "note": "None was found in r²SCAN+rVV10. None is counted, though there may be one, in HSE06 and DD-RSH-CAM."}, {"member": "Ni", "note": "None is counted, though there may be one, in each method."}, {"member": "Cu", "note": "None is counted, though there may be one, in each method."}, {"member": "Zn", "note": "None was found in each method."}, {"member": "Ga", "note": "None is counted, though there may be one, in each method."}, {"member": "Ge", "note": "None was found in each method."}, {"member": "As", "note": "None was found in each method."}, {"member": "Sr", "note": "None was found in each method."}, {"member": "Y", "note": "None was found in each method."}, {"member": "Zr", "note": "A hydrogen-like model gives it in each method.", "r²SCAN+rVV10": 0.0, "HSE06": 0.0, "DD-RSH-CAM": 0.0}, {"member": "Nb", "r²SCAN+rVV10": 0.29, "HSE06": 0.37, "DD-RSH-CAM": 0.32}, {"member": "Mo", "note": "None was found in HSE06 and DD-RSH-CAM. None is counted, though there may be one, in r²SCAN+rVV10."}, {"member": "Ru", "note": "None was found in each method."}, {"member": "Rh", "note": "None was found in each method."}, {"member": "Pd", "note": "None was found in r²SCAN+rVV10. None is counted, though there may be one, in DD-RSH-CAM. It isn't settled in HSE06."}, {"member": "Ag", "note": "None is counted, though there may be one, in each method."}, {"member": "Cd", "note": "None was found in each method."}, {"member": "In", "note": "None is counted, though there may be one, in r²SCAN+rVV10 and HSE06. It isn't settled in DD-RSH-CAM."}, {"member": "Sn", "note": "None was found in each method."}, {"member": "Ba", "note": "None was found in each method."}, {"member": "La", "note": "None was found in each method."}, {"member": "Ce", "note": "None was found in HSE06 and DD-RSH-CAM. None is counted, though there may be one, in r²SCAN+rVV10."}, {"member": "Gd", "note": "None was found in each method. Its 4f electrons are held in the core."}, {"member": "Er", "note": "None was found in each method. Its 4f electrons are held in the core."}, {"member": "Hf", "note": "A hydrogen-like model gives it in each method.", "r²SCAN+rVV10": 0.0, "HSE06": 0.0, "DD-RSH-CAM": 0.0}, {"member": "Ta", "r²SCAN+rVV10": 0.06, "HSE06": 0.08, "DD-RSH-CAM": 0.04}, {"member": "W", "note": "None is counted, though there may be one, in r²SCAN+rVV10 and DD-RSH-CAM.", "HSE06": 0.61}, {"member": "Re", "r²SCAN+rVV10": 0.15, "HSE06": 0.18, "DD-RSH-CAM": 0.09}, {"member": "Ir", "note": "None was found in each method."}, {"member": "Pt", "note": "It is (+1/−1) in each method.", "r²SCAN+rVV10": 0.24, "HSE06": 0.29, "DD-RSH-CAM": 0.29}, {"member": "Au", "note": "None is counted, though there may be one, in r²SCAN+rVV10. It isn't settled in HSE06 and DD-RSH-CAM."}, {"member": "Pb", "note": "None was found in each method."}], "agreement": {"margin": 0.05, "all methods": {"on_each_member's_sign": {"agree": 6, "disagree": 0, "too_close_to_tell": 3}, "on_each_pair's_order": {"agree": 25, "disagree": 2, "too_close_to_tell": 9}}, "r²SCAN+rVV10 against HSE06": {"on_each_member's_sign": {"agree": 7, "disagree": 0, "too_close_to_tell": 2}, "on_each_pair's_order": {"agree": 28, "disagree": 2, "too_close_to_tell": 6}, "mean_difference": -0.0489, "mean_absolute_difference_as_percent_of_the_mean_size": 25.6, "mean_absolute_difference_in_changes_between_members_as_percent_of_their_mean_size": 44.7}, "DD-RSH-CAM against HSE06": {"on_each_member's_sign": {"agree": 5, "disagree": 0, "too_close_to_tell": 3}, "on_each_pair's_order": {"agree": 21, "disagree": 0, "too_close_to_tell": 7}, "mean_difference": -0.025, "mean_absolute_difference_as_percent_of_the_mean_size": 12.9, "mean_absolute_difference_in_changes_between_members_as_percent_of_their_mean_size": 18.8}}}, {"quantity": "the acceptor level, at which it turns negative, in eV above the valence-band top", "methods_and_checks": ["Each member is one guest atom in a supercell at one k-point, corrected for the cell's size, and usually by a larger cell in r²SCAN, which in narrow gaps has four. With VASP its structures were searched for in PBEsol and relaxed in r²SCAN, with rVV10 where that is named. The hybrids HSE06 and DD-RSH-CAM, in our DFT code, start mainly from those and from each other's, and r²SCAN's levels are set against HSE06's band edges, so the three aren't independent. Spin–orbit coupling is left out. Where an element has several sites, members may be on different ones. A value that isn't settled is left out, and the members' own records have further doubts. On 104 measured levels r²SCAN was 14% of the gap off on average, which passed our mark. It missed on 3d metals on a site and in Ge. On 105 measured levels HSE06 was 13% of the gap off on average, which passed our mark. It missed on 3d metals on a site, on interstitials and in Ge. On 98 measured levels DD-RSH-CAM was 16% of the gap off on average, which passed our mark. It missed on 3d metals on a site, on interstitials, in Ge, on single acceptors, on interstitial hydrogen and on 3d metals. The tests of the method as it's run here weren't blind: the calculation, and our rules for which values count, were refined after results on those cases had been seen, though nothing was fitted to them. In earlier blind tests against measurement, all three passed our mark on hydrogen and missed it on single donors, and r²SCAN passed it on 3d metals and missed it on single acceptors. A level in the gap is never negative, so the tally of signs says nothing here."], "members": [{"member": "Li", "note": "A hydrogen-like model gives it in each method.", "r²SCAN+rVV10": 0.0, "HSE06": 0.0, "DD-RSH-CAM": 0.0}, {"member": "Be", "note": "A hydrogen-like model gives it in each method.", "r²SCAN+rVV10": 0.0, "HSE06": 0.0, "DD-RSH-CAM": 0.0}, {"member": "B", "note": "None is counted, though there may be one, in each method."}, {"member": "C", "r²SCAN+rVV10": 0.41, "HSE06": 0.52, "DD-RSH-CAM": 0.31}, {"member": "Mg", "note": "A hydrogen-like model gives it in each method.", "r²SCAN+rVV10": 0.0, "HSE06": 0.0, "DD-RSH-CAM": 0.0}, {"member": "Al", "note": "None is counted, though there may be one, in each method."}, {"member": "Si", "note": "It is (+1/−1) in each method.", "r²SCAN+rVV10": 0.1, "HSE06": 0.18, "DD-RSH-CAM": 0.01}, {"member": "P", "note": "None was found in HSE06 and DD-RSH-CAM. None is counted, though there may be one, in r²SCAN+rVV10."}, {"member": "Ca", "note": "A hydrogen-like model gives it in each method.", "r²SCAN+rVV10": 0.0, "HSE06": 0.0, "DD-RSH-CAM": 0.0}, {"member": "Sc", "note": "None was found in each method."}, {"member": "Ti", "note": "None was found in r²SCAN+rVV10 and HSE06.", "DD-RSH-CAM": 0.45}, {"member": "V", "note": "It isn't settled in HSE06 and DD-RSH-CAM.", "r²SCAN+rVV10": 0.09}, {"member": "Cr", "note": "It isn't settled in DD-RSH-CAM.", "r²SCAN+rVV10": 0.58, "HSE06": 0.39}, {"member": "Fe", "note": "It isn't settled in HSE06 and DD-RSH-CAM.", "r²SCAN+rVV10": 0.17}, {"member": "Co", "note": "It isn't settled in HSE06 and DD-RSH-CAM.", "r²SCAN+rVV10": 0.03}, {"member": "Cu", "note": "A hydrogen-like model gives it in each method.", "r²SCAN+rVV10": 0.0, "HSE06": 0.0, "DD-RSH-CAM": 0.0}, {"member": "Zn", "note": "A hydrogen-like model gives it in each method.", "r²SCAN+rVV10": 0.0, "HSE06": 0.0, "DD-RSH-CAM": 0.0}, {"member": "Ga", "note": "It is (0/−2) in each method.", "r²SCAN+rVV10": 0.4, "HSE06": 0.43, "DD-RSH-CAM": 0.31}, {"member": "Ge", "note": "A hydrogen-like model gives it in each method.", "r²SCAN+rVV10": 0.0, "HSE06": 0.0, "DD-RSH-CAM": 0.0}, {"member": "As", "note": "None was found in each method."}, {"member": "Sr", "note": "A hydrogen-like model gives it in each method.", "r²SCAN+rVV10": 0.0, "HSE06": 0.0, "DD-RSH-CAM": 0.0}, {"member": "Y", "note": "None was found in each method."}, {"member": "Zr", "note": "None is counted, though there may be one, in each method."}, {"member": "Nb", "r²SCAN+rVV10": 0.52, "HSE06": 0.55, "DD-RSH-CAM": 0.41}, {"member": "Mo", "note": "None was found in HSE06 and DD-RSH-CAM. None is counted, though there may be one, in r²SCAN+rVV10."}, {"member": "Ru", "note": "A hydrogen-like model gives it in DD-RSH-CAM.", "r²SCAN+rVV10": 0.15, "HSE06": 0.07, "DD-RSH-CAM": 0.0}, {"member": "Rh", "note": "None was found in each method."}, {"member": "Pd", "note": "A hydrogen-like model gives it in DD-RSH-CAM. It is probably shallower than is given in r²SCAN+rVV10. It isn't settled in HSE06.", "r²SCAN+rVV10": 0.03, "DD-RSH-CAM": 0.0}, {"member": "Ag", "note": "A hydrogen-like model gives it in each method.", "r²SCAN+rVV10": 0.0, "HSE06": 0.0, "DD-RSH-CAM": 0.0}, {"member": "Cd", "note": "A hydrogen-like model gives it in each method.", "r²SCAN+rVV10": 0.0, "HSE06": 0.0, "DD-RSH-CAM": 0.0}, {"member": "In", "note": "It is (0/−2) in HSE06. None is counted, though there may be one, in r²SCAN+rVV10. It isn't settled in DD-RSH-CAM.", "HSE06": 0.55}, {"member": "Sn", "note": "A hydrogen-like model gives it in each method.", "r²SCAN+rVV10": 0.0, "HSE06": 0.0, "DD-RSH-CAM": 0.0}, {"member": "Ba", "note": "A hydrogen-like model gives it in each method.", "r²SCAN+rVV10": 0.0, "HSE06": 0.0, "DD-RSH-CAM": 0.0}, {"member": "La", "note": "None was found in each method."}, {"member": "Ce", "note": "None was found in HSE06 and DD-RSH-CAM. None is counted, though there may be one, in r²SCAN+rVV10."}, {"member": "Gd", "note": "None was found in each method. Its 4f electrons are held in the core."}, {"member": "Er", "note": "None was found in each method. Its 4f electrons are held in the core."}, {"member": "Hf", "note": "None is counted, though there may be one, in each method."}, {"member": "Ta", "note": "None is counted, though there may be one, in each method."}, {"member": "W", "note": "None is counted, though there may be one, in each method."}, {"member": "Re", "note": "None was found in each method."}, {"member": "Ir", "note": "None was found in each method."}, {"member": "Pt", "note": "It is (+1/−1) in each method.", "r²SCAN+rVV10": 0.37, "HSE06": 0.34, "DD-RSH-CAM": 0.18}, {"member": "Au", "note": "None is counted, though there may be one, in r²SCAN+rVV10. It isn't settled in HSE06 and DD-RSH-CAM."}, {"member": "Pb", "note": "A hydrogen-like model gives it in each method.", "r²SCAN+rVV10": 0.0, "HSE06": 0.0, "DD-RSH-CAM": 0.0}], "agreement": {"margin": 0.05, "all methods": {"on_each_member's_sign": {"agree": 5, "disagree": 0, "too_close_to_tell": 16}, "on_each_pair's_order": {"agree": 81, "disagree": 2, "too_close_to_tell": 126}}, "HSE06 against r²SCAN+rVV10": {"on_each_member's_sign": {"agree": 7, "disagree": 0, "too_close_to_tell": 13}, "on_each_pair's_order": {"agree": 103, "disagree": 2, "too_close_to_tell": 85}, "mean_difference": -0.0025, "mean_absolute_difference_as_percent_of_the_mean_size": 21.7, "mean_absolute_difference_in_changes_between_members_as_percent_of_their_mean_size": 26.0}, "DD-RSH-CAM against r²SCAN+rVV10": {"on_each_member's_sign": {"agree": 4, "disagree": 0, "too_close_to_tell": 16}, "on_each_pair's_order": {"agree": 67, "disagree": 0, "too_close_to_tell": 123}, "mean_difference": -0.038, "mean_absolute_difference_as_percent_of_the_mean_size": 38.4, "mean_absolute_difference_in_changes_between_members_as_percent_of_their_mean_size": 36.6}}}, {"quantity": "formation energy from the elements at 0 K, with the Fermi level in mid-gap, in eV", "methods_and_checks": ["The guest comes from its element at 0 K, and any atom that it replaces returns to its own, so no compound limits their chemical potentials. The Fermi level is in the middle of HSE06's gap, and each method has its own lowest charge there. The elements have r²SCAN's structures and magnetic orders in each method, but for weak moments and moves worth under 0.05 eV, and any change that r²SCAN found in a larger supercell is added in each. Unless it's noted otherwise, the r²SCAN and rev-vdW-DF2 values are VASP's, shifted by our DFT code's difference from it on single points in r²SCAN. The HSE06 value comes from the same code and supercells as its levels, with no dispersion forces. The rev-vdW-DF2 value comes from single points in VASP on r²SCAN's structures and spins, at each charge within 0.5 eV of the lowest in r²SCAN. HSE06's and rev-vdW-DF2's formation energies haven't been checked against measurements."], "members": [{"member": "Li", "r²SCAN+rVV10": -1.4, "HSE06": -1.44, "rev-vdW-DF2": -1.16}, {"member": "Be", "r²SCAN+rVV10": 0.14, "HSE06": 0.04, "rev-vdW-DF2": 0.33}, {"member": "B", "r²SCAN+rVV10": 1.98, "HSE06": 1.9, "rev-vdW-DF2": 2.1}, {"member": "C", "r²SCAN+rVV10": 4.41, "HSE06": 4.45, "rev-vdW-DF2": 4.33}, {"member": "Mg", "r²SCAN+rVV10": -1.66, "HSE06": -1.7, "rev-vdW-DF2": -1.38}, {"member": "Al", "r²SCAN+rVV10": -0.55, "HSE06": -0.7, "rev-vdW-DF2": -0.45}, {"member": "Si", "r²SCAN+rVV10": 0.81, "HSE06": 0.75, "rev-vdW-DF2": 0.65}, {"member": "P", "r²SCAN+rVV10": 1.0, "HSE06": 0.92, "rev-vdW-DF2": 0.84}, {"member": "Ca", "r²SCAN+rVV10": -3.26, "HSE06": -3.19, "rev-vdW-DF2": -2.83}, {"member": "Sc", "note": "HSE06's value rests on elemental Sc, and a hybrid is poorly suited to a metal with partly filled d bands.", "r²SCAN+rVV10": -3.11, "HSE06": -3.26, "rev-vdW-DF2": -2.61}, {"member": "Ti", "note": "The charge in mid-gap is +1 in r²SCAN+rVV10, 0 in HSE06, +1 in rev-vdW-DF2. HSE06's value rests on elemental Ti, and a hybrid is poorly suited to a metal with partly filled d bands.", "r²SCAN+rVV10": -1.44, "HSE06": -1.78, "rev-vdW-DF2": -1.08}, {"member": "V", "r²SCAN+rVV10": -0.76, "rev-vdW-DF2": 0.14}, {"member": "Cr", "note": "HSE06's value rests on elemental Cr, and a hybrid is poorly suited to a magnetic metal.", "r²SCAN+rVV10": -0.4, "HSE06": -0.71, "rev-vdW-DF2": 0.22}, {"member": "Mn", "r²SCAN+rVV10": -0.82, "rev-vdW-DF2": 0.1}, {"member": "Fe", "r²SCAN+rVV10": 0.71, "rev-vdW-DF2": 1.16}, {"member": "Co", "note": "The charge in mid-gap is −1 in r²SCAN+rVV10, 0 in rev-vdW-DF2.", "r²SCAN+rVV10": 0.84, "rev-vdW-DF2": 1.07}, {"member": "Ni", "r²SCAN+rVV10": 0.61, "rev-vdW-DF2": 0.95}, {"member": "Cu", "r²SCAN+rVV10": 0.44, "HSE06": 0.02, "rev-vdW-DF2": 0.55}, {"member": "Zn", "r²SCAN+rVV10": -0.29, "HSE06": -0.51, "rev-vdW-DF2": -0.12}, {"member": "Ga", "note": "The charge in mid-gap is 0 in r²SCAN+rVV10, 0 in HSE06, −2 in rev-vdW-DF2.", "r²SCAN+rVV10": -0.02, "HSE06": -0.16, "rev-vdW-DF2": 0.08}, {"member": "Ge", "r²SCAN+rVV10": 0.18, "HSE06": 0.12, "rev-vdW-DF2": -0.01}, {"member": "As", "r²SCAN+rVV10": 0.51, "HSE06": 0.51, "rev-vdW-DF2": 0.35}, {"member": "Sr", "r²SCAN+rVV10": -3.28, "HSE06": -3.21, "rev-vdW-DF2": -2.82}, {"member": "Y", "note": "HSE06's value rests on elemental Y, and a hybrid is poorly suited to a metal with partly filled d bands.", "r²SCAN+rVV10": -3.66, "HSE06": -3.76, "rev-vdW-DF2": -3.07}, {"member": "Zr", "note": "HSE06's value rests on elemental Zr, and a hybrid is poorly suited to a metal with partly filled d bands.", "r²SCAN+rVV10": -2.25, "HSE06": -2.37, "rev-vdW-DF2": -1.76}, {"member": "Nb", "note": "The charge in mid-gap is +1 in r²SCAN+rVV10, 0 in HSE06, +2 in rev-vdW-DF2. HSE06's value rests on elemental Nb, and a hybrid is poorly suited to a metal with partly filled d bands.", "r²SCAN+rVV10": -0.11, "HSE06": -0.35, "rev-vdW-DF2": 0.31}, {"member": "Mo", "note": "HSE06's value rests on elemental Mo, and a hybrid is poorly suited to a metal with partly filled d bands.", "r²SCAN+rVV10": 0.51, "HSE06": 0.17, "rev-vdW-DF2": 1.18}, {"member": "Ru", "note": "HSE06's value rests on elemental Ru, and a hybrid is poorly suited to a metal with partly filled d bands.", "r²SCAN+rVV10": 0.77, "HSE06": 0.13, "rev-vdW-DF2": 0.97}, {"member": "Rh", "note": "HSE06's value rests on elemental Rh, and a hybrid is poorly suited to a metal with partly filled d bands.", "r²SCAN+rVV10": -0.03, "HSE06": -0.64, "rev-vdW-DF2": 0.13}, {"member": "Pd", "r²SCAN+rVV10": 0.39, "rev-vdW-DF2": 0.42}, {"member": "Ag", "r²SCAN+rVV10": 0.27, "HSE06": -0.02, "rev-vdW-DF2": 0.43}, {"member": "Cd", "r²SCAN+rVV10": -0.58, "HSE06": -0.62, "rev-vdW-DF2": -0.32}, {"member": "In", "r²SCAN+rVV10": -0.54, "HSE06": -0.49, "rev-vdW-DF2": -0.25}, {"member": "Sn", "r²SCAN+rVV10": -0.33, "HSE06": -0.33, "rev-vdW-DF2": -0.37}, {"member": "Ba", "r²SCAN+rVV10": -3.17, "HSE06": -3.1, "rev-vdW-DF2": -2.7}, {"member": "La", "note": "HSE06's value rests on elemental La, and a hybrid is poorly suited to a metal with partly filled d bands.", "r²SCAN+rVV10": -3.75, "HSE06": -3.82, "rev-vdW-DF2": -3.13}, {"member": "Ce", "note": "HSE06's value rests on elemental Ce, and a hybrid is poorly suited to a metal with partly filled d bands.", "r²SCAN+rVV10": -3.54, "HSE06": -4.47, "rev-vdW-DF2": -2.59}, {"member": "Gd", "note": "The 4f electrons of Gd are held in the core, in the metal too, which may move all these values alike by some tenths of an eV. Its 4f electrons are held in the core.", "r²SCAN+rVV10": -3.61, "HSE06": -3.7, "rev-vdW-DF2": -2.96}, {"member": "Er", "note": "The 4f electrons of Er are held in the core, in the metal too, which may move all these values alike by some tenths of an eV. Its 4f electrons are held in the core.", "r²SCAN+rVV10": -3.51, "HSE06": -3.61, "rev-vdW-DF2": -2.89}, {"member": "Hf", "note": "HSE06's value rests on elemental Hf, and a hybrid is poorly suited to a metal with partly filled d bands.", "r²SCAN+rVV10": -2.0, "HSE06": -2.19, "rev-vdW-DF2": -1.53}, {"member": "Ta", "note": "HSE06's value rests on elemental Ta, and a hybrid is poorly suited to a metal with partly filled d bands.", "r²SCAN+rVV10": 0.19, "HSE06": -0.01, "rev-vdW-DF2": 0.5}, {"member": "W", "note": "HSE06's value rests on elemental W, and a hybrid is poorly suited to a metal with partly filled d bands.", "r²SCAN+rVV10": 1.64, "HSE06": 1.34, "rev-vdW-DF2": 2.1}, {"member": "Re", "note": "HSE06's value rests on elemental Re, and a hybrid is poorly suited to a metal with partly filled d bands.", "r²SCAN+rVV10": 1.83, "HSE06": 1.49, "rev-vdW-DF2": 2.27}, {"member": "Ir", "note": "HSE06's value rests on elemental Ir, and a hybrid is poorly suited to a metal with partly filled d bands.", "r²SCAN+rVV10": 0.43, "HSE06": -0.1, "rev-vdW-DF2": 0.62}, {"member": "Pt", "note": "HSE06's value rests on elemental Pt, and a hybrid is poorly suited to a metal with partly filled d bands.", "r²SCAN+rVV10": 0.4, "HSE06": 0.03, "rev-vdW-DF2": 0.46}, {"member": "Au", "r²SCAN+rVV10": 0.48, "rev-vdW-DF2": 0.63}, {"member": "Pb", "r²SCAN+rVV10": -0.67, "HSE06": -0.64, "rev-vdW-DF2": -0.47}], "agreement": {"margin": 0.1, "all methods": {"on_each_member's_sign": {"agree": 34, "disagree": 4, "too_close_to_tell": 9}, "on_each_pair's_order": {"agree": 931, "disagree": 55, "too_close_to_tell": 95}}, "rev-vdW-DF2 against r²SCAN+rVV10": {"on_each_member's_sign": {"agree": 40, "disagree": 3, "too_close_to_tell": 4}, "on_each_pair's_order": {"agree": 963, "disagree": 34, "too_close_to_tell": 84}, "mean_difference": 0.31, "mean_absolute_difference_as_percent_of_the_mean_size": 25.6, "mean_absolute_difference_in_changes_between_members_as_percent_of_their_mean_size": 16.3}, "HSE06 against r²SCAN+rVV10": {"on_each_member's_sign": {"agree": 32, "disagree": 0, "too_close_to_tell": 8}, "on_each_pair's_order": {"agree": 709, "disagree": 9, "too_close_to_tell": 62}, "mean_difference": -0.184, "mean_absolute_difference_as_percent_of_the_mean_size": 13.7, "mean_absolute_difference_in_changes_between_members_as_percent_of_their_mean_size": 11.0}}}, {"quantity": "its charge with the Fermi level in mid-gap", "methods_and_checks": ["Each member is one guest atom in a supercell at one k-point, corrected for the cell's size, and usually by a larger cell in r²SCAN, which in narrow gaps has four. With VASP its structures were searched for in PBEsol and relaxed in r²SCAN, with rVV10 where that is named. The hybrids HSE06 and DD-RSH-CAM, in our DFT code, start mainly from those and from each other's, and r²SCAN's levels are set against HSE06's band edges, so the three aren't independent. Spin–orbit coupling is left out. Where an element has several sites, members may be on different ones. A value that isn't settled is left out, and the members' own records have further doubts. On 104 measured levels r²SCAN was 14% of the gap off on average, which passed our mark. It missed on 3d metals on a site and in Ge. On 105 measured levels HSE06 was 13% of the gap off on average, which passed our mark. It missed on 3d metals on a site, on interstitials and in Ge. On 98 measured levels DD-RSH-CAM was 16% of the gap off on average, which passed our mark. It missed on 3d metals on a site, on interstitials, in Ge, on single acceptors, on interstitial hydrogen and on 3d metals. The tests of the method as it's run here weren't blind: the calculation, and our rules for which values count, were refined after results on those cases had been seen, though nothing was fitted to them. In earlier blind tests against measurement, all three passed our mark on hydrogen and missed it on single donors, and r²SCAN passed it on 3d metals and missed it on single acceptors. In the tallies, a charge of 0 or two equal charges count as too close to tell."], "members": [{"member": "Li", "r²SCAN+rVV10": -2.0, "HSE06": -2.0, "DD-RSH-CAM": -2.0}, {"member": "Be", "r²SCAN+rVV10": -1.0, "HSE06": -1.0, "DD-RSH-CAM": -1.0}, {"member": "B", "r²SCAN+rVV10": 0.0, "HSE06": 0.0, "DD-RSH-CAM": 0.0}, {"member": "C", "r²SCAN+rVV10": 0.0, "HSE06": 0.0, "DD-RSH-CAM": 0.0}, {"member": "Mg", "r²SCAN+rVV10": -1.0, "HSE06": -1.0, "DD-RSH-CAM": -1.0}, {"member": "Al", "r²SCAN+rVV10": 0.0, "HSE06": 0.0, "DD-RSH-CAM": 0.0}, {"member": "Si", "r²SCAN+rVV10": -1.0, "HSE06": -1.0, "DD-RSH-CAM": -1.0}, {"member": "P", "r²SCAN+rVV10": 0.0, "HSE06": 0.0, "DD-RSH-CAM": 0.0}, {"member": "Ca", "r²SCAN+rVV10": -1.0, "HSE06": -1.0, "DD-RSH-CAM": -1.0}, {"member": "Sc", "r²SCAN+rVV10": 0.0, "HSE06": 0.0, "DD-RSH-CAM": 0.0}, {"member": "Ti", "r²SCAN+rVV10": 1.0, "HSE06": 0.0, "DD-RSH-CAM": 0.0}, {"member": "V", "r²SCAN+rVV10": -1.0}, {"member": "Cr", "r²SCAN+rVV10": 0.0, "HSE06": 0.0}, {"member": "Mn", "r²SCAN+rVV10": -1.0}, {"member": "Fe", "r²SCAN+rVV10": -1.0}, {"member": "Co", "r²SCAN+rVV10": -1.0}, {"member": "Ni", "r²SCAN+rVV10": -1.0}, {"member": "Cu", "r²SCAN+rVV10": -2.0, "HSE06": -2.0, "DD-RSH-CAM": -2.0}, {"member": "Zn", "r²SCAN+rVV10": -1.0, "HSE06": -1.0, "DD-RSH-CAM": -1.0}, {"member": "Ga", "r²SCAN+rVV10": 0.0, "HSE06": 0.0, "DD-RSH-CAM": 0.0}, {"member": "Ge", "r²SCAN+rVV10": -1.0, "HSE06": -1.0, "DD-RSH-CAM": -1.0}, {"member": "As", "r²SCAN+rVV10": 0.0, "HSE06": 0.0, "DD-RSH-CAM": 0.0}, {"member": "Sr", "r²SCAN+rVV10": -1.0, "HSE06": -1.0, "DD-RSH-CAM": -1.0}, {"member": "Y", "r²SCAN+rVV10": 0.0, "HSE06": 0.0, "DD-RSH-CAM": 0.0}, {"member": "Zr", "r²SCAN+rVV10": 1.0, "HSE06": 1.0, "DD-RSH-CAM": 1.0}, {"member": "Nb", "r²SCAN+rVV10": 1.0, "HSE06": 0.0, "DD-RSH-CAM": 0.0}, {"member": "Mo", "r²SCAN+rVV10": 0.0, "HSE06": 0.0, "DD-RSH-CAM": 0.0}, {"member": "Ru", "r²SCAN+rVV10": -1.0, "HSE06": -1.0, "DD-RSH-CAM": -1.0}, {"member": "Rh", "r²SCAN+rVV10": 0.0, "HSE06": 0.0, "DD-RSH-CAM": 0.0}, {"member": "Pd", "r²SCAN+rVV10": -1.0, "DD-RSH-CAM": -1.0}, {"member": "Ag", "r²SCAN+rVV10": -2.0, "HSE06": -2.0, "DD-RSH-CAM": -2.0}, {"member": "Cd", "r²SCAN+rVV10": -1.0, "HSE06": -1.0, "DD-RSH-CAM": -1.0}, {"member": "In", "r²SCAN+rVV10": 0.0, "HSE06": 0.0}, {"member": "Sn", "r²SCAN+rVV10": -1.0, "HSE06": -1.0, "DD-RSH-CAM": -1.0}, {"member": "Ba", "r²SCAN+rVV10": -1.0, "HSE06": -1.0, "DD-RSH-CAM": -1.0}, {"member": "La", "r²SCAN+rVV10": 0.0, "HSE06": 0.0, "DD-RSH-CAM": 0.0}, {"member": "Ce", "r²SCAN+rVV10": 0.0, "HSE06": 0.0, "DD-RSH-CAM": 0.0}, {"member": "Gd", "note": "Its 4f electrons are held in the core.", "r²SCAN+rVV10": 0.0, "HSE06": 0.0, "DD-RSH-CAM": 0.0}, {"member": "Er", "note": "Its 4f electrons are held in the core.", "r²SCAN+rVV10": 0.0, "HSE06": 0.0, "DD-RSH-CAM": 0.0}, {"member": "Hf", "r²SCAN+rVV10": 1.0, "HSE06": 1.0, "DD-RSH-CAM": 1.0}, {"member": "Ta", "r²SCAN+rVV10": 2.0, "HSE06": 2.0, "DD-RSH-CAM": 2.0}, {"member": "W", "r²SCAN+rVV10": 0.0, "HSE06": 0.0, "DD-RSH-CAM": 0.0}, {"member": "Re", "r²SCAN+rVV10": 1.0, "HSE06": 1.0, "DD-RSH-CAM": 1.0}, {"member": "Ir", "r²SCAN+rVV10": 0.0, "HSE06": 0.0, "DD-RSH-CAM": 0.0}, {"member": "Pt", "r²SCAN+rVV10": 1.0, "HSE06": 1.0, "DD-RSH-CAM": -1.0}, {"member": "Au", "r²SCAN+rVV10": -2.0}, {"member": "Pb", "r²SCAN+rVV10": -1.0, "HSE06": -1.0, "DD-RSH-CAM": -1.0}], "agreement": {"all methods": {"on_each_member's_sign": {"agree": 20, "disagree": 1, "too_close_to_tell": 20}, "on_each_pair's_order": {"agree": 504, "disagree": 18, "too_close_to_tell": 296}}, "HSE06 against r²SCAN+rVV10": {"on_each_member's_sign": {"agree": 20, "disagree": 0, "too_close_to_tell": 20}, "on_each_pair's_order": {"agree": 507, "disagree": 0, "too_close_to_tell": 273}, "mean_difference": -0.05, "mean_absolute_difference_as_percent_of_the_mean_size": 7.7, "mean_absolute_difference_in_changes_between_members_as_percent_of_their_mean_size": 10.1}, "DD-RSH-CAM against r²SCAN+rVV10": {"on_each_member's_sign": {"agree": 20, "disagree": 1, "too_close_to_tell": 18}, "on_each_pair's_order": {"agree": 464, "disagree": 16, "too_close_to_tell": 261}, "mean_difference": -0.103, "mean_absolute_difference_as_percent_of_the_mean_size": 14.8, "mean_absolute_difference_in_changes_between_members_as_percent_of_their_mean_size": 19.8}}}, {"quantity": "the distance from the guest to its nearest atom at that charge, in Å", "methods_and_checks": ["It is VASP's, in the first supercell, after a search in PBEsol, and wasn't checked against measurement. Each functional relaxes from the last one's structure, and stops once it's predicted to gain under 8 meV more (16 in r²SCAN, after its first step), so distances may be a few hundredths of an Å off its own minimum, or still the last one's."], "members": [{"member": "Li", "r²SCAN+rVV10": 2.91}, {"member": "Be", "r²SCAN+rVV10": 2.4}, {"member": "B", "r²SCAN+rVV10": 2.18}, {"member": "C", "r²SCAN+rVV10": 2.09}, {"member": "Mg", "r²SCAN+rVV10": 2.93}, {"member": "Al", "r²SCAN+rVV10": 2.81}, {"member": "Si", "r²SCAN+rVV10": 2.78}, {"member": "P", "r²SCAN+rVV10": 2.64}, {"member": "Ca", "r²SCAN+rVV10": 3.13}, {"member": "Sc", "r²SCAN+rVV10": 2.97}, {"member": "Ti", "r²SCAN+rVV10": 2.81}, {"member": "V", "r²SCAN+rVV10": 2.85}, {"member": "Cr", "r²SCAN+rVV10": 2.8}, {"member": "Mn", "r²SCAN+rVV10": 2.89}, {"member": "Fe", "r²SCAN+rVV10": 2.76}, {"member": "Co", "r²SCAN+rVV10": 2.72}, {"member": "Ni", "r²SCAN+rVV10": 2.7}, {"member": "Cu", "r²SCAN+rVV10": 2.52}, {"member": "Zn", "r²SCAN+rVV10": 2.59}, {"member": "Ga", "r²SCAN+rVV10": 2.67}, {"member": "Ge", "r²SCAN+rVV10": 2.87}, {"member": "As", "r²SCAN+rVV10": 2.78}, {"member": "Sr", "r²SCAN+rVV10": 3.22}, {"member": "Y", "r²SCAN+rVV10": 3.06}, {"member": "Zr", "r²SCAN+rVV10": 2.94}, {"member": "Nb", "r²SCAN+rVV10": 2.84}, {"member": "Mo", "r²SCAN+rVV10": 2.85}, {"member": "Ru", "r²SCAN+rVV10": 2.7}, {"member": "Rh", "r²SCAN+rVV10": 2.71}, {"member": "Pd", "r²SCAN+rVV10": 2.69}, {"member": "Ag", "r²SCAN+rVV10": 2.73}, {"member": "Cd", "r²SCAN+rVV10": 2.93}, {"member": "In", "r²SCAN+rVV10": 2.96}, {"member": "Sn", "r²SCAN+rVV10": 3.05}, {"member": "Ba", "r²SCAN+rVV10": 3.33}, {"member": "La", "r²SCAN+rVV10": 3.18}, {"member": "Ce", "r²SCAN+rVV10": 3.17}, {"member": "Gd", "note": "Its 4f electrons are held in the core.", "r²SCAN+rVV10": 3.08}, {"member": "Er", "note": "Its 4f electrons are held in the core.", "r²SCAN+rVV10": 3.04}, {"member": "Hf", "r²SCAN+rVV10": 2.91}, {"member": "Ta", "r²SCAN+rVV10": 2.78}, {"member": "W", "r²SCAN+rVV10": 2.8}, {"member": "Re", "r²SCAN+rVV10": 2.75}, {"member": "Ir", "r²SCAN+rVV10": 2.71}, {"member": "Pt", "r²SCAN+rVV10": 2.74}, {"member": "Au", "r²SCAN+rVV10": 2.65}, {"member": "Pb", "r²SCAN+rVV10": 3.12}]}]}